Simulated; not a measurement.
{"reaction": "NbH3Cp2 + Zn(C2H5)2 → NbH2(C2H5)Cp2 + ZnH(C2H5)", "what": "Exchange of ligands in the gas: H on Nb changes places with C2H5 on the Zn of Zn(C2H5)2.", "abbreviations": {"Cp": "cyclopentadienyl, C5H5"}, "about": "One reaction of two uncharged molecules in the gas. The first is a precursor for atomic layer or chemical vapour deposition, a fragment of one or the product of its earlier exchanges, and the other a co-reactant, etchant, by-product or radical that it may meet. Such reactions run where doses overlap, and are only analogues of those on a surface. The reaction was listed by rule, so the same pair may react faster in another way, and its molecules may never have been made. Each is taken as a monomer, though some, such as BH3 and many of Al's, dimerise. Formulas show which atoms are joined, and no multiple bonds.", "method": {"program": "PySCF 2.15.1, in Gaussian basis sets with density fitting. Elements beyond Kr have scalar-relativistic core potentials, and lighter ones no relativity.", "search": "The learned potential OrbMol-v2 searched each molecule's shapes, conformers and spins. It sought the path from random guesses with the bonds half made, and by drawing the free molecules together, and followed each saddle down on both sides. Isomers of one complex are taken to interconvert freely.", "structures": "The lowest few forms of each molecule and the lowest path's saddles were relaxed in ωB97X-D3(BJ), in def2-TZVP with def2-SVP on C and H. So were that path's intermediates, and the reactants' complex and the deepest one where the potential binds them by over 34 kJ/mol, in one whole spin. That functional also gave the harmonic vibrations (by finite differences), the dipoles, the Mayer bond orders and the Hirshfeld charges, whose free atoms are spherical, spin-restricted Hartree–Fock ones.", "energies": "Single points on those structures in def2-TZVPD, with no counterpoise correction. ωB97M-V is the main method, and each molecule has the spin that is lowest in it. Open shells are unrestricted, and so is a singlet saddle, pair's complex or molecule with a partly filled d shell, where ωB97X-D3(BJ) finds that lower. Those states were tested for stability only in that functional, from which the others start. The d⁰ molecules of Cr, Ru and Os were tested too, unless a doubt says otherwise, but are taken as open shells only where all four functionals prefer that by 8 kJ/mol or more, since exact exchange favours it. Other singlet molecules are restricted and untested. r²SCAN has no exact exchange, and usually puts barriers too low. Spin–orbit coupling is left out, but for the levels of free O, OH and halogen atoms, which are from separate first-order PBE0 runs in our DFT code.", "thermal_terms": "Ideal gases at 1 bar, of rigid rotors with unscaled harmonic vibrations, each in one conformer. The entropy of modes under about 100 cm⁻¹ is damped by Grimme's formula. All the methods share these terms.", "rates": "Transition-state theory from the free reactants over each saddle, with Eckart's tunnelling. That is in series with their meeting, as hard spheres 5 Å across, and with the products' parting, by detailed balance with such a meeting (or for a single product, with its falling apart at kT/h). They're forward rates, in the limit of high pressure, with any complex in a steady state. An error of 10 kJ/mol changes one eightfold at 300 °C. The shared entropies' error can be tenfold too, and isn't in the spread."}, "known_errors": ["Against measurements on small molecules, ωB97M-V missed three of our five marks. Its reaction enthalpies are off by 7 kJ/mol on average (8%) in 27 cases with no transition metal, which passed, and by 20 (24%) in 14 with one, which missed. Its 16 rates of abstraction are off threefold on average, which passed. Its 12 other rates are off twentyfold, and their changes between like cases by 106%, which missed. The worst are its only two of transition metals: Ti(NMe2)4 with NH3 is ten million times too slow, for no known reason, and Fe(CO)4 with H2, which changes spin, 20,000 times too fast. Its 20 activation energies are off by 7 kJ/mol (42%), which missed. In that order CCSD(T), which lacks that Ti case, is off by 6%, 16%, elevenfold, eightfold and 21%. Four more cases have no calculated rate. Nearly all the rates are of silanes and germanes, and none is of Mo, W, Ru, Rh or Ir, nor of an exchange between centres, a silylation, an addition to an oxo or a transfer of O.", "In 47 random cases with a rate, most of them small, a separate search from other random starts gave one over ten times higher in 1 (2%), by 300,000 times, and over ten times lower in 2.", "DFT refines only the potential's lowest saddle for a stage, unless that fails. "], "molecules": {"NbH3Cp2": {"spin": "singlet", "reacting_bonds": ["Nb–H 1.74 Å, order 0.85"], "charges_e": ["Nb +0.41"], "dipole_D": 2.47, "symmetry_number": 2}, "Zn(C2H5)2": {"spin": "singlet", "reacting_bonds": ["Zn–C 1.96 Å, order 0.97"], "charges_e": ["Zn +0.48"], "dipole_D": 0.13, "symmetry_number": 2}, "NbH2(C2H5)Cp2": {"spin": "singlet", "reacting_bonds": ["Nb–C 2.29 Å, order 0.97"], "charges_e": ["Nb +0.48"], "dipole_D": 2.47, "symmetry_number": 1}, "ZnH(C2H5)": {"spin": "singlet", "reacting_bonds": ["Zn–H 1.54 Å, order 0.94"], "charges_e": ["Zn +0.41"], "dipole_D": 0.54, "symmetry_number": 1}}, "reaction_enthalpy_at_298_K_kJ_mol": {"ωB97M-V": 45.5, "PW6B95-D3(BJ)": 44.0, "PBE0-D3(BJ)": 50.2, "r²SCAN-D4": 48.1, "range": "6.2 kJ/mol, 13% of their mean size", "signs": "agree"}, "of_which_zero_point_kJ_mol": 1.2, "reaction_entropy_at_298_K_J_mol_K": -19.7, "ωB97M-V_reaction_free_energy_at_1_bar_kJ_mol": {"100 °C": 52.2, "200 °C": 53.2, "300 °C": 54.0, "400 °C": 54.7}, "paths": [{"whole_spin": "singlet", "tries": 248, "path": "The lowest found. A lower one may exist.", "stages": [{"imaginary_mode_cm-1": "308i", "enthalpy_over_the_free_reactants_at_298_K_kJ_mol": {"ωB97M-V": 136.4, "PW6B95-D3(BJ)": 116.9, "PBE0-D3(BJ)": 126.9, "r²SCAN-D4": 114.8, "range": "21.6 kJ/mol, 17% of their mean size", "signs": "agree"}, "of_which_zero_point_kJ_mol": 2.5, "entropy_at_298_K_J_mol_K": -176.9, "parting": ["Nb–H 1.80 Å, order 0.65", "Zn–C 2.05 Å, order 0.80"], "forming": ["Nb–C 3.09 Å, order 0.16", "Zn–H 1.82 Å, order 0.29"], "other_bonds_between_the_two": ["Nb–Zn 2.79 Å, order 0.32", "H–Zn 2.01 Å, order 0.16"], "charge_on_the_first_reactants_atoms_e": 0.16, "structure_Å": "Nb 0.00 0.00 0.00; C 1.22 -1.46 -1.54; H 2.14 -1.10 -1.99; C 1.10 -2.18 -0.35; H 1.92 -2.48 0.30; C -0.29 -2.44 -0.11; H -0.70 -2.98 0.74; C -1.00 -1.98 -1.24; H -2.08 -2.05 -1.38; C -0.10 -1.29 -2.08; H -0.33 -0.80 -3.03; C -1.85 1.31 1.00; H -1.99 1.30 2.07; C -1.06 2.21 0.28; H -0.49 3.04 0.69; C -1.17 1.88 -1.12; H -0.69 2.42 -1.94; C -2.08 0.81 -1.23; H -2.37 0.33 -2.16; C -2.42 0.39 0.07; H -3.10 -0.43 0.33; H 1.30 -0.57 1.11; H 0.98 0.88 -1.08; H 1.05 1.27 0.58; Zn 1.12 0.61 2.48; C 2.68 1.59 3.22; H 3.31 0.87 3.78; H 2.34 2.32 3.98; C 3.52 2.29 2.15; H 2.92 3.04 1.60; H 4.40 2.82 2.57; H 3.89 1.58 1.40; C -0.52 -0.49 3.01; H -1.23 -0.90 2.27; H -1.13 0.11 3.71; C 0.14 -1.67 3.74; H -0.60 -2.38 4.16; H 0.78 -2.26 3.05; H 0.79 -1.34 4.57"}], "lowest_complexes_found": [{"what": "the reactants' complex", "enthalpy_over_the_free_reactants_at_298_K_kJ_mol": {"ωB97M-V": -45.1, "PW6B95-D3(BJ)": -47.8, "PBE0-D3(BJ)": -47.5, "r²SCAN-D4": -47.2, "range": "2.7 kJ/mol, 6% of their mean size", "signs": "agree"}, "entropy_at_298_K_J_mol_K": -189.4, "parting": ["Nb–H 1.75 Å, order 0.73", "Zn–C 2.00 Å, order 0.94"], "forming": ["Nb–C 4.23 Å, order 0.00", "Zn–H 1.95 Å, order 0.18"], "other_bonds_between_the_two": ["Nb–Zn 3.11 Å, order 0.26", "H–Zn 1.97 Å, order 0.17"], "charge_on_the_first_reactants_atoms_e": 0.27}]}], "rates": {"°C": [100, 200, 300, 400], "log10_rate_constant_cm3_per_molecule_and_s": {"ωB97M-V": [-34.8, -30.7, -28.0, -26.1], "PW6B95-D3(BJ)": [-32.1, -28.6, -26.2, -24.6], "PBE0-D3(BJ)": [-33.5, -29.7, -27.2, -25.4], "r²SCAN-D4": [-31.8, -28.3, -26.1, -24.4], "range": [3.0, 2.4, 1.9, 1.7]}, "ωB97M-V_log10_chance_per_collision": [-25.2, -21.2, -18.5, -16.6], "ωB97M-V_limited_at_300_°C_by": "a saddle", "ωB97M-V_tunnelling_factor_at_the_highest_saddle": [1.1, 1.0, 1.0, 1.0]}, "run_times": ["search over shapes, conformers and spins, with the learned potential OrbMol-v2, 3 runs (9 to 24 atoms): 17 to 170 s each on 4 vCPUs (AMD EPYC).", "ωB97X-D3(BJ) relaxations and vibrations, and single points in four functionals, in PySCF, 2 runs (15 to 24 atoms): 303 to 2,038 s each on 8 vCPUs (AMD EPYC).", "search over shapes, conformers and spins, with the learned potential OrbMol-v2 (30 atoms): 268 s on 16 vCPUs (AMD EPYC).", "ωB97X-D3(BJ) relaxations and vibrations, and single points in four functionals, in PySCF (30 atoms): 3,149 s on 16 vCPUs (AMD EPYC).", "ωB97X-D3(BJ) relaxations and vibrations, and single points in four functionals, in PySCF (9 atoms): 127 s on 4 vCPUs (AMD EPYC).", "search for a reaction's path, with the learned potential OrbMol-v2, 2 runs (39 atoms): 4,883 to 5,541 s each on 16 vCPUs (AMD EPYC).", "ωB97X-D3(BJ) saddle search and vibrations, and single points in four functionals, in PySCF (39 atoms): 14,671 s on 16 vCPUs (AMD EPYC).", "ωB97X-D3(BJ) relaxation of a complex, its vibrations, and single points in four functionals, in PySCF (39 atoms): 19,293 s on 16 vCPUs (AMD EPYC)."]}